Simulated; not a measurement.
{"formula": "Hf3Ni7As4", "space_group": "C2/m", "property": "Bader charges", "method": {"name": "r²SCAN, with Bader's analysis of the density", "program": "our DFT code", "known_error": "In our tests on over 100 crystals, our DFT code's and VASP's mean charges of an element differed by 0.01 e in the median, and by about 0.3 e at most, in perchlorates, where our DFT code's match a calculation with all the electrons."}, "notes": ["Sites are numbered by element in the order of the structure's list, and are given only where an element's atoms differ by 0.05 e or more.", "A Bader charge is not an oxidation state: in a salt it's usually smaller, and in an alloy it also counts how the atoms share the space.", "Our own script averages the atoms' charges, and gives any maximum of the density on a bond between two like atoms of a non-metal or metalloid to those atoms.", "Electrons between the atoms, as in an electride, count as an atom's unless the density has a maximum there.", "The values leave out spin–orbit coupling."], "structure": {"cell": {"a": 14.226, "b": 3.777, "c": 8.76, "beta": 125.44}, "sites": [["Hf", "2a", 0, 0, 0], ["Hf", "4i", 0.3241, 0, 0.3315], ["Ni", "2c", 0, 0, 0.5], ["Ni", "4i", 0.162, 0, 0.4293], ["Ni", "4i", 0.3123, 0, 0.9803], ["Ni", "4i", 0.4883, 0, 0.6969], ["As", "4i", 0.1097, 0, 0.8267], ["As", "4i", 0.3408, 0, 0.7425]], "relaxed_in": "r²SCAN", "starting_structure": "a guess, made by putting other elements into another crystal's structure, and relaxing or resizing it with learned potentials"}, "values": {"mean_charges_e": {"Hf": 1.73, "Ni": -0.24, "As": -0.88}, "charges_of_unlike_sites_e": {"Ni1": -0.37, "Ni2": -0.25, "Ni3": -0.17, "Ni4": -0.22, "As1": -0.75, "As2": -1.02}, "mean_basin_volumes_Å3": {"Hf": 13.1, "Ni": 12.0, "As": 17.1}}, "ground_state": {"method": "r²SCAN", "program": "our DFT code", "energy_above_hull_meV_per_atom": 0, "magnetic_order": "none"}, "run_times": {"this_property": ["Our DFT code, r²SCAN single point with Bader charges (14 atoms, 432 k-points): 38 s on 16 vCPUs (AMD EPYC)."]}}